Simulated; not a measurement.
{"property": "nucleation of a metal on a surface: a small cluster, flat against heaped", "metal": "Zn", "atoms": 5, "substrate": "Ru(0001), with a quarter layer of O in hcp hollows (2×2)", "series": ["Zn clusters on Ru(0001), with a quarter layer of O in hcp hollows (2×2), by the number of atoms", "Clusters of 5 atoms on Ru(0001), with a quarter layer of O in hcp hollows (2×2), by the metal", "Clusters of 5 Zn atoms, by the substrate"], "slab": "The slab was cut from the bulk crystal, with 4 atomic layers. The lowest 2 are held at the bulk's places. Its cell has 68 atoms.", "method": "Plane-wave PAW DFT, with a dipole correction, a 3×3 k-mesh and 0.15 eV of Gaussian smearing, from which the energies are extrapolated to none. r²SCAN+rVV10 (cutoff 570 eV) chose the structures. RPBE (510 eV) and PBEsol (510 eV) relaxed those again wherever they give a value, with no wider search. All are on r²SCAN+rVV10's lattice. In the DFT code each final energy had a search for lower electronic states with collinear spins, which doesn't try every magnetic order. There is no spin–orbit, zero-point or thermal term, and no vibrations were calculated. The free atom is in each method's lowest state, which needn't be the real atom's.", "search": "The learned potentials PET-MAD-S v1.6.0 and PET-OMat-S v1.0.0 (with D3) and a third one relaxed 470 random, grown and altered starts, and any that split or came within 4.3 Å of its periodic image was dropped. r²SCAN+rVV10 at 450 eV on a 2×2 k-mesh shifted off Γ began to relax 20 of their low structures, and went on with 5, of which 3 had the full settings. A potential also chose some of the relaxations' steps, but every structure here ends on DFT's own forces (at most 0.06 eV/Å, or 0.08 in the other relaxed methods).", "definitions": "A cluster is heaped if an atom sits on top of others, or stands over 1.2 Å above one and clearly further from the slab, so an upright one counts. Any other is called flat, and can be tilted, puckered or even three-dimensional. Either may be a saddle. One under which a bond of the slab has parted counts apart, as reacted. Reactions, alloying and defects weren't searched for. But for their difference, the energies are of the lower of flat and heaped, and a positive binding is a gain.", "known_errors": "This method missed our own marks against measurements. In r²SCAN+rVV10, dimers' binding on metals had a median error of 47% (0.09 eV; always guessing the measured median gives 34%), too strong in 6 of 14, with the right sign in 10 of 11 changes over 0.1 eV. Lone atoms' binding, nearly all on metals, had a median error of 26% (0.53 eV; always guessing the measured median gives 15%), too strong in 21 of 26, with the right sign in 48 of 62 changes over 0.1 eV. Whether the flat cluster of six is the lower gave the observed wetting in 50 of 59 pairs, and wrongly said 'wets' in 9 and 'does not wet' in 0, while guessing that metals alone are wetted gets 50. No nitride, silica or passivated face was among these. A search of twice the effort from another seed, on 25 random pairs of this sort, ended over 0.1 eV lower for 8 of 129 structures and as much higher for 1 (by at most 1.2 eV, or 11% of that one's binding against free atoms). It found 6 forms that the first hadn't, and missed 3. With a denser mesh (and a metal one layer thicker) or a wider sheet, the binding per atom of 12 clusters of four against free atoms moved by at most 0.09 eV (2%). Heaped less flat moved by at most 0.11 eV (10% of its mean size), but for one case whose new search missed the lowest heap, by 2.0 eV.", "doubts": ["Some of these results are doubtful; see the notes after them."], "energies_eV": {"heaped less flat, for the whole cluster (positive if flat is lower)": {"r²SCAN+rVV10": 0.73, "PBEsol": 0.71}, "binding per atom, against lone adatoms": {"r²SCAN+rVV10": 0.25, "RPBE": 0.12, "PBEsol": 0.21}, "binding of the last atom, against a lone adatom": {"r²SCAN+rVV10": 0.36, "RPBE": 0.17, "PBEsol": 0.34}, "energy per atom over the bulk metal": {"r²SCAN+rVV10": -0.05, "RPBE": -0.04, "PBEsol": -0.06}, "binding per atom, against free atoms": {"r²SCAN+rVV10": 1.74, "RPBE": 0.78, "PBEsol": 1.64}, "binding against two clusters, of 3 and 2 atoms": {"r²SCAN+rVV10": 0.43, "RPBE": 0.23, "PBEsol": 0.38}}, "agreement_on_the_sign": {"heaped less flat, for the whole cluster (positive if flat is lower)": "all 2 methods agree", "binding per atom, against lone adatoms": "all 3 methods agree"}, "changes_of_form": ["In RPBE the heaped cluster became flat."], "reacted_over_the_lowest_intact_in_r²SCAN+rVV10_eV": -0.74, "structures_in_r²SCAN+rVV10": {"surface_cell_ang": [[10.79, 0.0], [-5.39, 9.34]], "flat": {"shape": "planar", "raised_atoms": 0, "distances_between_neighbours_ang": [2.52, 2.53, 2.6, 2.63, 2.64], "each_atom's_nearest_in_the_slab_ang": ["Ru 2.62, Ru 2.70, Ru 2.70, O 2.90", "Ru 2.59, Ru 2.60, Ru 2.70, O 2.93, O 2.97", "Ru 2.50, Ru 2.63, Ru 2.66", "Ru 2.64, Ru 2.64, Ru 2.71, O 2.98, O 2.99", "Ru 2.50, Ru 2.64, Ru 2.67"], "heights_over_the_clean_slab's_highest_atom_but_H_ang": [1.03, 0.97, 0.93, 1.03, 0.93], "largest_move_of_a_slab_atom_but_H_ang": 0.14, "bader_charge_e": 1.19, "atoms'_Hirshfeld_moments_muB": [0.0, 0.0, 0.0, 0.0, 0.0], "moment_of_the_cell_muB": 0.0, "work_function_eV": 4.39, "binding_within_the_cluster_lifted_off_and_frozen_eV": 0.82, "binding_of_that_frozen_cluster_to_the_slab_eV": 7.86, "distance_to_its_periodic_image_ang": 4.7, "atoms_from_its_middle_ang": ["Zn -1.09 -0.04 0.05", "Zn 0.22 2.25 -0.01", "Zn -3.61 -0.12 -0.05", "Zn 1.55 0.01 0.05", "Zn 2.93 -2.10 -0.05"], "nearest_slab_atoms_ang": ["Ru 2.92 -0.76 -2.15", "Ru -2.45 -0.80 -2.16", "Ru 1.57 1.54 -2.10", "Ru -1.11 1.54 -2.13", "Ru 0.22 -0.74 -2.11", "Ru -5.19 -0.72 -2.07", "Ru 4.22 -3.19 -2.07", "Ru -3.90 1.54 -2.11", "Ru 1.62 -3.18 -2.11", "Ru 0.22 3.89 -2.16", "O 5.65 -2.40 -0.92", "O -2.56 2.42 -0.92", "O 0.18 -2.45 -0.94", "O 3.04 2.39 -0.94"]}, "heaped": {"shape": "three-dimensional", "raised_atoms": 1, "distances_between_neighbours_ang": [2.4, 2.46, 2.48, 2.52, 2.96], "each_atom's_nearest_in_the_slab_ang": ["Ru 2.59, Ru 2.61, O 2.75, Ru 2.79", "Ru 2.52, Ru 2.59, Ru 2.65, O 2.87", "Ru 2.51, Ru 2.64, O 2.66", "Ru 2.45", "Ru 3.63"], "heights_over_the_clean_slab's_highest_atom_but_H_ang": [1.02, 0.92, 1.0, 1.04, 2.35], "largest_move_of_a_slab_atom_but_H_ang": 0.13, "bader_charge_e": 1.04, "atoms'_Hirshfeld_moments_muB": [0.0, 0.0, 0.0, 0.0, 0.0], "moment_of_the_cell_muB": 0.0, "work_function_eV": 4.35, "binding_within_the_cluster_lifted_off_and_frozen_eV": 0.87, "binding_of_that_frozen_cluster_to_the_slab_eV": 7.07, "distance_to_its_periodic_image_ang": 5.3, "atoms_from_its_middle_ang": ["Zn 0.67 -0.91 -0.25", "Zn 3.18 -0.74 -0.34", "Zn -2.28 -1.16 -0.27", "Zn -0.62 2.39 -0.23", "Zn -0.96 0.41 1.08"], "nearest_slab_atoms_ang": ["Ru -0.71 3.30 -2.50", "Ru -3.43 -1.41 -2.48", "Ru 1.97 -1.42 -2.45", "Ru -0.71 -1.36 -2.38", "Ru 4.70 -1.33 -2.36", "Ru 3.40 0.93 -2.39", "O -0.71 -3.08 -1.22", "Ru 0.57 0.92 -2.36", "O 4.70 -3.01 -1.25", "O 2.02 1.78 -1.22", "Ru -2.02 0.91 -2.36", "O -3.47 1.74 -1.24", "Ru -2.15 -3.78 -2.40"]}, "reacted": {"shape": "planar", "distances_between_neighbours_ang": [2.57, 2.68, 2.7, 2.74, 2.79, 2.89], "each_atom's_nearest_in_the_slab_ang": ["O 1.89", "O 1.93", "O 1.98", "Ru 2.52, Ru 2.54, Ru 2.60, O 2.87", "Ru 2.46, Ru 2.61, Ru 2.63"], "heights_over_the_clean_slab's_highest_atom_but_H_ang": [0.94, 0.98, 0.98, 0.85, 0.9], "slab_bonds_parted": {"O–Ru": 3}, "largest_move_of_a_slab_atom_but_H_ang": 2.45, "bader_charge_e": 2.11, "atoms'_Hirshfeld_moments_muB": [0.0, 0.0, 0.0, 0.0, 0.0], "moment_of_the_cell_muB": 0.0, "work_function_eV": 4.47, "distance_to_its_periodic_image_ang": 5.8, "atoms_from_its_middle_ang": ["Zn -2.09 0.55 0.01", "Zn -0.75 -2.01 0.05", "Zn 0.65 0.41 0.05", "Zn 1.82 -2.02 -0.08", "Zn 0.37 3.08 -0.03"], "nearest_slab_atoms_ang": ["O -0.84 -0.39 1.09", "Ru 0.40 1.78 -2.12", "Ru -2.27 1.79 -2.14", "Ru 1.79 -0.52 -2.10", "Ru 3.15 -2.86 -2.07", "Ru 0.39 -2.86 -2.09", "Ru -0.90 4.13 -2.06", "Ru 1.69 4.13 -2.05", "Ru -0.98 -0.54 -2.16", "Ru -2.30 -2.81 -2.02", "Ru -3.58 -0.59 -2.03", "O 3.07 -4.48 -0.86", "O -2.28 -4.47 -0.87", "O -5.06 0.23 -0.92"]}}, "lone_adatom": {"binding_against_the_free_atom_eV": {"r²SCAN+rVV10": 1.48, "RPBE": 0.66, "PBEsol": 1.43}, "in_r²SCAN+rVV10": {"each_atom's_nearest_in_the_slab_ang": ["Ru 2.46, Ru 2.70, Ru 2.70"], "heights_over_the_clean_slab's_highest_atom_but_H_ang": [0.92], "largest_move_of_a_slab_atom_but_H_ang": 0.07, "bader_charge_e": 0.33, "atoms'_Hirshfeld_moments_muB": [0.0], "moment_of_the_cell_muB": 0.0, "work_function_eV": 4.82}}, "free_atom's_unpaired_electrons": {"r²SCAN+rVV10": 0.0, "RPBE": 0.0, "PBEsol": 0.0}, "bulk_metal_cohesive_energy_eV": {"r²SCAN+rVV10": 1.69, "RPBE": 0.74, "PBEsol": 1.58}, "clean_slab_in_r²SCAN+rVV10": {"work_function_eV": 5.3}, "other_runs": "Those of the lone adatom, the clean slab and the other references are in this pair's record of two atoms, and each smaller cluster's in its own.", "notes_on_the_results": {"doubts": ["With 4 and 5 Zn a learned potential gave a lower structure that came too near its periodic image, such as an endless chain, so a larger cell may hold a lower and longer shape.", "With 4 and 5 Zn a reacted structure lies lower in r²SCAN+rVV10, so the intact ones that the energies use are only metastable.", "The clean slab is magnetic in r²SCAN+rVV10, which may be an artefact, and the energies there include whatever of that magnetism the metal quenches."]}, "run_times": ["relaxations with a learned potential, and not DFT, 4 runs (73 atoms): 2 to 25 s each on one shared H100.", "search for a cluster's structures on the learned potential PET-MAD-S v1.6.0 (73 atoms): 347 s on 8 vCPUs (Intel Xeon).", "search for a cluster's structures on the learned potential PET-OMat-S v1.0.0 (73 atoms): 265 s on 8 vCPUs (AMD EPYC).", "r²SCAN+rVV10 points of a first look at a cluster, in the DFT code, 9 runs (73 atoms): 10 to 15 s each on one H100.", "r²SCAN+rVV10 points of a first look at a cluster (first steps chosen on PET-MAD-S v1.6.0, corrected to them), in the DFT code, 5 runs (73 atoms): 18 to 41 s each on one H100.", "r²SCAN+rVV10 points of a first look at a cluster (first steps chosen on PET-OMat-S v1.0.0, corrected to them), in the DFT code, 6 runs (73 atoms): 15 to 21 s each on one H100.", "r²SCAN+rVV10 points that relax a cluster, with the search for lower states (first steps chosen on PET-OMat-S v1.0.0, corrected to them), in the DFT code (73 atoms): 70 s on one H100.", "r²SCAN+rVV10 points that relax a cluster, with the search for lower states (first steps chosen on PET-MAD-S v1.6.0, corrected to them), in the DFT code (73 atoms): 73 s on one H100.", "r²SCAN+rVV10 points that relax a cluster, with the search for lower states, in the DFT code (73 atoms): 86 s on one H100.", "RPBE points that relax a cluster, with the search for lower states (first steps chosen on PET-OMat-S v1.0.0, corrected to them), in the DFT code (73 atoms): 45 s on one H100.", "PBEsol points that relax a cluster, with the search for lower states (first steps chosen on PET-OMat-S v1.0.0, corrected to them), in the DFT code (73 atoms): 33 s on one H100.", "r²SCAN+rVV10 single points of a cluster lifted off its slab, with the search for lower states, in the DFT code, 2 runs (5 atoms): 10 to 11 s each on one H100.", "RPBE points that relax a cluster, with the search for lower states (first steps chosen on PET-MAD-S v1.6.0, corrected to them), in the DFT code (73 atoms): 53 s on one H100.", "PBEsol points that relax a cluster, with the search for lower states (first steps chosen on PET-MAD-S v1.6.0, corrected to them), in the DFT code (73 atoms): 38 s on one H100."]}